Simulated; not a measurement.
{"material": "Fm-3m GdSb(100) on Ia-3d Y₃Al₅O₁₂(100)", "family": "metals on semiconductors and insulators", "design": {"substrate": "Y3Al5O12", "film": "GdSb", "fit": 1}, "method": "One abrupt interface between two stoichiometric slabs in vacuum, at 0 K, with the film strained to the substrate. Indices are on the axes of each space group's standard setting. Each crystal was relaxed beforehand in r²SCAN+rVV10 in VASP. The learned potential PET-MAD ranked its faces and endings, and with D3 chose the arrangement, and but for magnetic metals and some other magnets set the film's thinning and inner displacements and each slab's far face, which DFT holds as they are. r²SCAN+rVV10 in our DFT code (PAW, 480 eV, dipole correction) relaxed up to 6 Å on each side of the interface, and the same atoms of each slab alone, for up to three pairs of endings. The values are those of the pair with the highest work of separation less the cost of its two cuts, which is the potential's less what the bare slabs gain in DFT. Band edges are those of the unstrained bulk crystals in HSE06, plus any spin–orbit shift from r²SCAN in VASP, lined up by the atoms' potentials in each slab's middle, and followed to the interface along any field there.", "check_against_measurements": {"summary": "The barriers were compared with published measurements on 249 pairs, whatever face was measured and with a pair's two barriers related by its measured gap, and were 0.45 eV off for electrons and 0.53 for holes (root mean square), with the largest misses on wide gaps. Their differences between two substrates under one metal beat predicting none, though for electrons only narrowly without the gaps of over 5 eV, but those between two metals on one substrate didn't: they were 0.44 eV off against 0.38, though 70% of those measured at 0.2 eV or more had the right sign. The works were compared with those of 62 pairs, mostly from liquid drops on ceramics or glass and then raised by 28% (the median by which the solid metals' calculated surface energies exceed their liquids' measured surface tensions), and were 0.76 J/m² too high on average, most of all on nitrides, SiC and diamond, and their differences were worse than predicting none (1.04 against 0.54 J/m²). The dipole is unchecked. Where two metals' barriers were calculated to differ by 0.65 eV or more, the measured difference was typically a third of that, so a ranking of metals is the calculation's, and may not hold in real contacts. The 25 electron barriers that were calculated at 0.6 eV or less, with 1.5 eV or more for holes, were 0.5 eV too low on average. About a fifth of the library was added after this comparison: most of its magnets, ordered alloys and semimetals, every crystal of over 24 atoms, and those with Pr, Nd or a noble gas. Eleven electron barriers with those metals, seven of them Cr's, were then 0.77 eV off, or 0.43 without Cr on BN, which was 2.2 eV too low. Three more were stopped unfinished.", "properties": {"electron barrier": {"bar": "missed, with an error in a change of substrate of 0.63 eV, against a bar of 0.40 and 1.31 for predicting no change", "least_change_taken_as_resolved": "0.65 eV"}, "hole barrier": {"bar": "missed, with an error in a change of substrate of 0.80 eV, against a bar of 0.40 and 1.71 for predicting no change", "least_change_taken_as_resolved": "0.8 eV"}}, "failed": {"a barrier's change between two metals on one substrate": "an error of 0.44 eV, against a bar of 0.40 and 0.38 for predicting no change", "work of separation": "an error in a change of 1.04 J/m², against a bar of 0.45 and 0.54 for predicting no change"}}, "known_limit": "Against measurements of liquid metals on crystals with a gap, this method's works of separation did worse than predicting no change. They are those of ideal, clean faces, and can be many times the measured ones, above all on diamond, SiC and nitrides. Where our DFT code holds a lanthanide's 4f shell in the core, it uses pslibrary's PAW files with an added f projector. That projector was set by agreement with VASP, so a repeat in VASP isn't wholly independent.", "warnings": ["The 4f electrons of Gd are held in the core, as for a trivalent atom, by pslibrary's PAW files with an added f projector that was set by agreement with VASP.", "Only those faces of Y₃Al₅O₁₂ that have small cells were tried, so it may have one of lower energy.", "Nothing tests how far the two crystals would react in time, or whether this interface could be grown. Other faces, endings or oxygen contents can give very different values."], "caution": "Some of these results are doubtful; see the notes after them.", "substrate": {"formula": "Y3Al5O12", "space_group": "Ia-3d", "lattice_lengths_A": [11.98, 11.98, 11.98], "face": "(100)", "cells_in_the_ending": 1, "outer_planes_before_relaxing": "YAlO, O₃ at 0.6 Å, O₈ at 1.3 Å, Y₄Al₈ at 1.8 Å (the cut goes through a plane of Y₂Al₂O₄, and leaves it partly filled, with YAlO)", "on_the_relaxed_bare_face": "each element's outermost atom lies at a depth of 0.0 Å for O, 0.3 Å for Y and 0.6 Å for Al", "hse06_gap_eV": 6.25, "r2scan_rvv10_gap_without_spin_orbit_coupling_eV": 5.06, "spin_orbit_coupling_included": true, "bare_ionisation_energy_eV": 7.69, "bare_electron_affinity_eV": 1.45}, "film": {"formula": "GdSb", "space_group": "Fm-3m", "lattice_lengths_A": [6.228, 6.228, 6.228], "face": "(100)", "cells_in_the_ending": 1, "outer_planes_before_relaxing": "GdSb, GdSb at 3.1 Å", "on_the_relaxed_bare_face": "each element's outermost atom lies at a depth of 0.0 Å for Sb and 0.3 Å for Gd", "note": "The lattice lengths are the unstrained crystal's, and the bare levels the strained film's.", "bare_work_function_eV": 4.13}, "fit": "8 cells of GdSb(100) on 1 of Y₃Al₅O₁₂(100), with [010] along [001], in 143.5 Å² and 344 atoms; the film is strained by −3.8% and −3.8% in the plane and +0.7% along its normal", "values": {"electron_barrier_eV": 1.84, "hole_barrier_eV": 4.41, "work_of_separation_J_per_m2": 1.1, "shortest_distance_across_A": 2.12, "interface_dipole_eV": 0.84}, "standard_errors": {}, "definitions": {"electron_barrier_eV": "The substrate's conduction edge less the Fermi level.", "hole_barrier_eV": "The Fermi level less the substrate's valence edge.", "work_of_separation_J_per_m2": "The energy to part the interface into two relaxed slabs, with the film still strained.", "shortest_distance_across_A": "The shortest distance between an atom of the substrate and one of the film.", "interface_dipole_eV": "How far joining raises the film's levels against the substrate's, from where a common vacuum level puts them."}, "search": ["the learned potential PET-MAD, with D3's dispersion, relaxed 32 placings, and has a work of separation of 1.17 J/m² for this one", "Y₃Al₅O₁₂ ends, before relaxing and in one cell of its face, in YAlO, O₃ at 0.6 Å, O₈ at 1.3 Å, Y₄Al₈ at 1.8 Å (the cut goes through a plane of Y₂Al₂O₄, and leaves it partly filled, with YAlO)", "GdSb ends, before relaxing and in one cell of its face, in GdSb, GdSb at 3.1 Å", "the potential has no spin, and was given Y in place of Gd"], "other_endings": [], "bonding": "shortest distance across 2.12 Å (Gd–O, the film's atom first); contacts within 1.17 times their covalent radii and 0.7 Å of both atoms' shortest: Gd–O 4.2 per nm² at 2.12–2.76 Å, Sb–Al 0.7 per nm² at 2.60 Å, Sb–Y 2.8 per nm² at 2.88–3.72 Å, Gd–Y 0.7 per nm² at 4.17 Å", "structure": {"cell_A": [[11.98, 0.0, 0.0], [0.0, 11.98, 0.0], [0.0, 0.0, 46.08]], "symbols": "O Y Al O O O O O O O O O O O Y Y Y Y Al Al Al Al Al Al Al Al O O O O O O O O O O O O Y Y Al Al O O O O O O O O O O O O Y Y Y Y Al Al Al Al Al Al Al Al O O O O O O O O O O O O Y Y Al Al O O O O O O O O O O O O Y Y Y Y Al Al Al Al Al Al Al Al O O O O O O O O O O O O Y Y Al Al O O O O O O O O O O O O Y Y Y Y Al Al Al Al Al Al Al Al O O O O O O O O O O O O Y Y Al Al O O O O O O O O O O O O Y Y Y Y Al Al Al Al Al Al Al Al O O O O O O O O O O O O Y Y Al Al O O O O O O O O O O O O Y Y Y Y Al Al Al Al Al Al Al Al O O O O O O O O O O O O Y Y Al Al O O O O O O O O O O O O Y Y Y Y Al Al Al Al Al Al Al Al O O O O O O O O O O O Y Al O Gd Sb Gd Sb Gd Sb Gd Sb Gd Sb Gd Sb Gd Sb Gd Sb Gd Sb Gd Sb Gd Sb Gd Sb Gd Sb Gd Sb Gd Sb Gd Sb Gd Sb Gd Sb Gd Sb Gd Sb Gd Sb Gd Sb Gd Sb Gd Sb Gd Sb Gd Sb Gd Sb Gd Sb Gd Sb Gd Sb Gd Sb Gd Sb", "substrate_atoms": 280, "positions_from_the_learned_potential_A": [[3.44, 8.16, 6.55], [3.05, 6.22, 6.83], [8.24, 7.06, 7.21], [5.26, 6.11, 7.2], [0.71, 5.68, 7.14], [6.47, 0.23, 7.09], [1.26, 9.34, 7.73], [10.67, 3.39, 7.8], [4.76, 2.68, 7.89], [7.06, 8.28, 7.47], [2.22, 1.45, 8.04], [8.18, 5.45, 7.75], [9.74, 7.79, 7.65], [3.8, 10.69, 8.14], [6.05, 10.54, 8.23], [0.18, 7.47, 8.29], [0.06, 1.6, 8.48], [5.93, 4.47, 8.41], [9.35, 9.17, 8.72], [3.05, 2.94, 8.56], [9.17, 2.77, 8.55], [3.1, 9.03, 8.03], [6.03, 1.47, 8.16], [11.92, 4.57, 8.27], [0.69, 10.15, 9.12], [5.76, 7.37, 8.31], [3.47, 4.73, 8.67], [9.76, 1.13, 8.72], [8.44, 10.63, 8.76], [2.39, 7.2, 8.77], [4.72, 8.54, 9.04], [7.38, 2.68, 8.58], [1.11, 3.48, 9.04], [11.03, 9.41, 9.25], [0.58, 11.78, 9.59], [5.48, 0.47, 9.57], [6.52, 6.38, 9.61], [11.26, 5.71, 9.51], [8.96, 5.95, 9.87], [3.12, 0.08, 9.62], [9.02, 11.94, 9.77], [2.94, 5.94, 9.85], [8.68, 8.31, 10.17], [9.31, 3.62, 10.17], [2.22, 9.74, 10.13], [3.35, 2.39, 10.25], [6.37, 10.2, 10.74], [0.38, 7.73, 10.83], [5.65, 4.16, 10.75], [11.59, 1.82, 10.79], [1.75, 5.37, 11.02], [10.18, 11.38, 11.02], [4.16, 6.53, 10.99], [7.82, 0.64, 10.95], [1.49, 2.99, 11.4], [10.5, 8.95, 11.5], [4.47, 9.03, 11.26], [7.47, 2.96, 11.42], [5.96, 6.0, 11.35], [5.99, 0.0, 11.3], [11.97, 5.99, 11.36], [11.98, 0.04, 11.4], [10.47, 3.02, 11.39], [1.44, 8.95, 11.48], [7.48, 8.98, 11.36], [4.51, 2.98, 11.41], [10.19, 6.59, 11.74], [1.76, 0.62, 11.77], [7.78, 5.38, 11.72], [4.2, 11.36, 11.69], [5.64, 1.78, 12.03], [11.58, 4.23, 11.99], [6.32, 7.79, 11.97], [0.32, 10.18, 12.05], [3.36, 3.6, 12.58], [2.63, 8.38, 12.58], [9.35, 2.39, 12.58], [8.62, 9.59, 12.58], [3.0, 5.99, 12.87], [8.99, 0.0, 12.87], [3.0, 0.0, 12.87], [8.99, 5.99, 12.87], [11.37, 0.37, 13.15], [6.6, 11.61, 13.15], [5.38, 5.62, 13.15], [0.61, 6.36, 13.15], [7.2, 3.36, 13.76], [4.78, 9.35, 13.76], [10.77, 8.62, 13.76], [1.21, 2.63, 13.76], [8.38, 7.2, 14.0], [2.39, 10.77, 14.0], [3.6, 1.21, 14.0], [9.59, 4.78, 14.0], [0.0, 4.49, 14.36], [5.99, 1.5, 14.36], [5.99, 7.49, 14.36], [0.0, 10.48, 14.36], [3.0, 3.0, 14.36], [8.99, 8.99, 14.36], [3.0, 8.99, 14.36], [8.99, 3.0, 14.36], [0.0, 7.49, 14.36], [5.99, 10.48, 14.36], [5.99, 4.49, 14.36], [0.0, 1.5, 14.36], [9.59, 10.77, 14.73], [3.6, 7.2, 14.73], [2.39, 4.78, 14.73], [8.38, 1.21, 14.73], [10.77, 2.63, 14.97], [1.21, 8.62, 14.97], [7.2, 9.35, 14.97], [4.78, 3.36, 14.97], [6.6, 5.62, 15.58], [11.37, 6.36, 15.58], [0.61, 0.37, 15.58], [5.38, 11.61, 15.58], [3.0, 0.0, 15.86], [8.99, 5.99, 15.86], [3.0, 5.99, 15.86], [8.99, 0.0, 15.86], [2.63, 2.39, 16.15], [3.36, 9.59, 16.15], [8.62, 3.6, 16.15], [9.35, 8.38, 16.15], [0.37, 4.21, 16.75], [6.36, 1.78, 16.75], [11.61, 10.2, 16.75], [5.62, 7.77, 16.75], [7.77, 11.37, 16.99], [4.21, 5.38, 16.99], [10.2, 0.61, 16.99], [1.78, 6.6, 16.99], [7.49, 8.99, 17.36], [4.49, 3.0, 17.36], [10.48, 3.0, 17.36], [1.5, 8.99, 17.36], [0.0, 0.0, 17.36], [0.0, 5.99, 17.36], [5.99, 0.0, 17.36], [5.99, 5.99, 17.36], [4.49, 8.99, 17.36], [7.49, 3.0, 17.36], [1.5, 3.0, 17.36], [10.48, 8.99, 17.36], [4.21, 0.61, 17.73], [7.77, 6.6, 17.73], [1.78, 11.37, 17.73], [10.2, 5.38, 17.73], [11.61, 7.77, 17.97], [5.62, 10.2, 17.97], [0.37, 1.78, 17.97], [6.36, 4.21, 17.97], [9.35, 9.59, 18.57], [8.62, 2.39, 18.57], [3.36, 8.38, 18.57], [2.63, 3.6, 18.57], [8.99, 0.0, 18.86], [3.0, 5.99, 18.86], [8.99, 5.99, 18.86], [3.0, 0.0, 18.86], [5.38, 6.36, 19.14], [0.61, 5.62, 19.14], [11.37, 11.61, 19.14], [6.6, 0.37, 19.14], [1.21, 9.35, 19.75], [10.77, 3.36, 19.75], [4.78, 2.63, 19.75], [7.2, 8.62, 19.75], [2.39, 1.21, 19.99], [8.38, 4.78, 19.99], [9.59, 7.2, 19.99], [3.6, 10.77, 19.99], [5.99, 10.48, 20.35], [0.0, 7.49, 20.35], [0.0, 1.5, 20.35], [5.99, 4.49, 20.35], [8.99, 8.99, 20.35], [3.0, 3.0, 20.35], [8.99, 3.0, 20.35], [3.0, 8.99, 20.35], [5.99, 1.5, 20.35], [0.0, 4.49, 20.35], [0.0, 10.48, 20.35], [5.99, 7.49, 20.35], [3.6, 4.78, 20.72], [9.59, 1.21, 20.72], [8.38, 10.77, 20.72], [2.39, 7.2, 20.72], [4.78, 8.62, 20.96], [7.2, 2.63, 20.96], [1.21, 3.36, 20.96], [10.77, 9.35, 20.96], [0.61, 11.61, 21.57], [5.38, 0.37, 21.57], [6.6, 6.36, 21.57], [11.37, 5.62, 21.57], [8.99, 5.99, 21.85], [3.0, 0.0, 21.85], [8.99, 0.0, 21.85], [3.0, 5.99, 21.85], [8.62, 8.38, 22.14], [9.35, 3.6, 22.14], [2.63, 9.59, 22.14], [3.36, 2.39, 22.14], [6.36, 10.21, 22.76], [0.37, 7.77, 22.74], [5.61, 4.23, 22.73], [11.62, 1.76, 22.76], [1.79, 5.39, 23.01], [10.22, 11.41, 23.01], [4.2, 6.59, 23.0], [7.77, 0.6, 22.97], [1.51, 2.97, 23.31], [10.49, 8.97, 23.33], [4.51, 9.01, 23.32], [7.46, 2.99, 23.27], [5.95, 6.02, 23.36], [5.97, 0.02, 23.36], [0.01, 5.99, 23.34], [0.05, 11.97, 23.37], [10.49, 2.98, 23.3], [1.51, 8.97, 23.35], [7.49, 8.99, 23.36], [4.5, 3.01, 23.31], [10.19, 6.57, 23.7], [1.79, 0.61, 23.74], [7.73, 5.35, 23.68], [4.18, 11.43, 23.74], [5.63, 1.83, 23.96], [11.61, 4.18, 23.95], [6.34, 7.8, 23.97], [0.37, 10.17, 23.98], [3.35, 3.64, 24.46], [2.69, 8.33, 24.54], [9.32, 2.33, 24.45], [8.67, 9.63, 24.51], [2.93, 5.96, 24.96], [9.0, 11.96, 24.84], [2.99, 0.05, 24.97], [8.94, 5.96, 24.78], [11.42, 0.3, 25.33], [6.59, 11.72, 25.12], [5.33, 5.71, 25.24], [0.55, 6.36, 25.12], [7.19, 3.41, 25.82], [4.75, 9.59, 25.73], [10.78, 8.59, 25.8], [1.23, 2.47, 25.81], [8.35, 7.19, 25.84], [2.28, 10.78, 25.99], [3.66, 1.3, 26.01], [9.49, 4.76, 25.96], [0.05, 4.44, 26.24], [5.9, 1.59, 26.36], [5.94, 7.58, 26.42], [0.06, 10.36, 26.34], [3.04, 3.06, 26.16], [8.95, 8.97, 26.34], [2.96, 9.11, 26.18], [8.99, 2.95, 26.11], [0.02, 7.43, 26.42], [6.12, 10.53, 26.31], [5.95, 4.56, 26.44], [11.9, 1.54, 26.5], [9.41, 10.78, 26.75], [3.77, 7.86, 27.24], [2.24, 4.66, 26.56], [8.35, 1.33, 26.74], [10.64, 2.69, 26.78], [1.28, 8.57, 26.8], [7.2, 9.27, 26.7], [4.7, 3.43, 26.89], [6.67, 5.66, 27.66], [11.47, 6.18, 27.61], [6.51, 11.62, 27.73], [9.07, 6.16, 27.65], [8.36, 11.84, 27.73], [9.3, 8.25, 28.02], [6.27, 2.53, 39.23], [6.27, 5.52, 39.53], [6.28, 5.52, 36.32], [6.28, 2.53, 36.22], [6.3, 2.51, 33.09], [6.28, 5.49, 33.18], [6.22, 5.49, 29.88], [6.39, 2.49, 29.93], [0.28, 2.53, 39.23], [0.28, 5.52, 39.53], [0.29, 5.52, 36.32], [0.28, 2.53, 36.22], [0.33, 2.57, 33.13], [0.28, 5.53, 33.09], [0.23, 5.71, 29.74], [0.38, 2.55, 29.43], [3.28, 11.51, 39.23], [3.28, 2.53, 39.53], [3.28, 2.53, 36.32], [3.28, 11.51, 36.22], [3.28, 11.45, 33.07], [3.3, 2.5, 33.19], [3.38, 2.45, 30.14], [3.23, 11.42, 29.84], [6.27, 8.52, 39.23], [6.27, 11.51, 39.53], [6.28, 11.51, 36.32], [6.28, 8.52, 36.22], [6.24, 8.49, 33.11], [6.26, 11.5, 33.19], [6.15, 11.46, 30.02], [6.26, 8.48, 30.04], [9.27, 11.51, 39.23], [9.27, 2.53, 39.53], [9.27, 2.53, 36.32], [9.27, 11.51, 36.22], [9.23, 11.52, 33.21], [9.31, 2.54, 33.24], [9.37, 2.58, 30.24], [9.26, 11.59, 30.14], [0.28, 8.52, 39.23], [0.28, 11.51, 39.53], [0.29, 11.51, 36.32], [0.28, 8.52, 36.22], [0.3, 8.53, 33.09], [0.27, 11.56, 33.23], [0.33, 11.63, 30.23], [0.34, 8.7, 29.98], [3.28, 5.52, 39.23], [3.28, 8.52, 39.53], [3.28, 8.52, 36.32], [3.28, 5.52, 36.22], [3.28, 5.53, 33.1], [3.27, 8.5, 33.18], [3.34, 8.3, 29.31], [3.23, 5.41, 30.02], [9.27, 5.52, 39.23], [9.27, 8.52, 39.53], [9.27, 8.52, 36.32], [9.27, 5.52, 36.22], [9.27, 5.56, 33.31], [9.27, 8.55, 33.25], [9.3, 8.59, 30.08], [9.26, 5.52, 30.42]], "relaxed_positions_A": [[3.44, 8.16, 6.55], [3.05, 6.22, 6.83], [8.24, 7.06, 7.21], [5.26, 6.11, 7.2], [0.71, 5.68, 7.14], [6.47, 0.23, 7.09], [1.26, 9.34, 7.73], [10.67, 3.39, 7.8], [4.76, 2.68, 7.89], [7.06, 8.28, 7.47], [2.22, 1.45, 8.04], [8.18, 5.45, 7.75], [9.74, 7.79, 7.65], [3.8, 10.69, 8.14], [6.05, 10.54, 8.23], [0.18, 7.47, 8.29], [0.06, 1.6, 8.48], [5.93, 4.47, 8.41], [9.35, 9.17, 8.72], [3.05, 2.94, 8.56], [9.17, 2.77, 8.55], [3.1, 9.03, 8.03], [6.03, 1.47, 8.16], [11.92, 4.57, 8.27], [0.69, 10.15, 9.12], [5.76, 7.37, 8.31], [3.47, 4.73, 8.67], [9.76, 1.13, 8.72], [8.44, 10.63, 8.76], [2.39, 7.2, 8.77], [4.72, 8.54, 9.04], [7.38, 2.68, 8.58], [1.11, 3.48, 9.04], [11.03, 9.41, 9.25], [0.58, 11.78, 9.59], [5.48, 0.47, 9.57], [6.52, 6.38, 9.61], [11.26, 5.71, 9.51], [8.96, 5.95, 9.87], [3.12, 0.08, 9.62], [9.02, 11.94, 9.77], [2.94, 5.94, 9.85], [8.68, 8.31, 10.17], [9.31, 3.62, 10.17], [2.22, 9.74, 10.13], [3.35, 2.39, 10.25], [6.37, 10.2, 10.74], [0.38, 7.73, 10.83], [5.65, 4.16, 10.75], [11.59, 1.82, 10.79], [1.75, 5.37, 11.02], [10.18, 11.38, 11.02], [4.16, 6.53, 10.99], [7.82, 0.64, 10.95], [1.49, 2.99, 11.4], [10.5, 8.95, 11.5], [4.47, 9.03, 11.26], [7.47, 2.96, 11.42], [5.96, 6.0, 11.35], [5.99, 0.0, 11.3], [11.97, 5.99, 11.36], [11.98, 0.04, 11.4], [10.47, 3.02, 11.39], [1.44, 8.95, 11.48], [7.48, 8.98, 11.36], [4.51, 2.98, 11.41], [10.19, 6.59, 11.74], [1.76, 0.62, 11.77], [7.78, 5.38, 11.72], [4.2, 11.36, 11.69], [5.64, 1.78, 12.03], [11.58, 4.23, 11.99], [6.32, 7.79, 11.97], [0.32, 10.18, 12.05], [3.36, 3.6, 12.58], [2.63, 8.38, 12.58], [9.35, 2.39, 12.58], [8.62, 9.59, 12.58], [3.0, 5.99, 12.87], [8.99, 0.0, 12.87], [3.0, 0.0, 12.87], [8.99, 5.99, 12.87], [11.37, 0.37, 13.15], [6.6, 11.61, 13.15], [5.38, 5.62, 13.15], [0.61, 6.36, 13.15], [7.2, 3.36, 13.76], [4.78, 9.35, 13.76], [10.77, 8.62, 13.76], [1.21, 2.63, 13.76], [8.38, 7.2, 14.0], [2.39, 10.77, 14.0], [3.6, 1.21, 14.0], [9.59, 4.78, 14.0], [0.0, 4.49, 14.36], [5.99, 1.5, 14.36], [5.99, 7.49, 14.36], [0.0, 10.48, 14.36], [3.0, 3.0, 14.36], [8.99, 8.99, 14.36], [3.0, 8.99, 14.36], [8.99, 3.0, 14.36], [0.0, 7.49, 14.36], [5.99, 10.48, 14.36], [5.99, 4.49, 14.36], [0.0, 1.5, 14.36], [9.59, 10.77, 14.73], [3.6, 7.2, 14.73], [2.39, 4.78, 14.73], [8.38, 1.21, 14.73], [10.77, 2.63, 14.97], [1.21, 8.62, 14.97], [7.2, 9.35, 14.97], [4.78, 3.36, 14.97], [6.6, 5.62, 15.58], [11.37, 6.36, 15.58], [0.61, 0.37, 15.58], [5.38, 11.61, 15.58], [3.0, 0.0, 15.86], [8.99, 5.99, 15.86], [3.0, 5.99, 15.86], [8.99, 0.0, 15.86], [2.63, 2.39, 16.15], [3.36, 9.59, 16.15], [8.62, 3.6, 16.15], [9.35, 8.38, 16.15], [0.37, 4.21, 16.75], [6.36, 1.78, 16.75], [11.61, 10.2, 16.75], [5.62, 7.77, 16.75], [7.77, 11.37, 16.99], [4.21, 5.38, 16.99], [10.2, 0.61, 16.99], [1.78, 6.6, 16.99], [7.49, 8.99, 17.36], [4.49, 3.0, 17.36], [10.48, 3.0, 17.36], [1.5, 8.99, 17.36], [0.0, 0.0, 17.36], [0.0, 5.99, 17.36], [5.99, 0.0, 17.36], [5.99, 5.99, 17.36], [4.49, 8.99, 17.36], [7.49, 3.0, 17.36], [1.5, 3.0, 17.36], [10.48, 8.99, 17.36], [4.21, 0.61, 17.73], [7.77, 6.6, 17.73], [1.78, 11.37, 17.73], [10.2, 5.38, 17.73], [11.61, 7.77, 17.97], [5.62, 10.2, 17.97], [0.37, 1.78, 17.97], [6.36, 4.21, 17.97], [9.35, 9.59, 18.57], [8.62, 2.39, 18.57], [3.36, 8.38, 18.57], [2.63, 3.6, 18.57], [8.99, 0.0, 18.86], [3.0, 5.99, 18.86], [8.99, 5.99, 18.86], [3.0, 0.0, 18.86], [5.38, 6.36, 19.14], [0.61, 5.62, 19.14], [11.37, 11.61, 19.14], [6.6, 0.37, 19.14], [1.21, 9.35, 19.75], [10.77, 3.36, 19.75], [4.78, 2.63, 19.75], [7.2, 8.62, 19.75], [2.39, 1.21, 19.99], [8.38, 4.78, 19.99], [9.59, 7.2, 19.99], [3.6, 10.77, 19.99], [5.99, 10.48, 20.35], [0.0, 7.49, 20.35], [0.0, 1.5, 20.35], [5.99, 4.49, 20.35], [8.99, 8.99, 20.35], [3.0, 3.0, 20.35], [8.99, 3.0, 20.35], [3.0, 8.99, 20.35], [5.99, 1.5, 20.35], [0.0, 4.49, 20.35], [0.0, 10.48, 20.35], [5.99, 7.49, 20.35], [3.6, 4.78, 20.72], [9.59, 1.21, 20.72], [8.38, 10.77, 20.72], [2.39, 7.2, 20.72], [4.78, 8.62, 20.96], [7.2, 2.63, 20.96], [1.21, 3.36, 20.96], [10.77, 9.35, 20.96], [0.61, 11.61, 21.57], [5.38, 0.37, 21.57], [6.6, 6.36, 21.57], [11.37, 5.62, 21.57], [8.99, 5.99, 21.85], [3.0, 0.0, 21.85], [8.99, 0.0, 21.85], [3.0, 5.99, 21.85], [8.62, 8.38, 22.14], [9.35, 3.6, 22.14], [2.63, 9.59, 22.14], [3.36, 2.39, 22.14], [6.37, 10.21, 22.76], [0.37, 7.77, 22.72], [5.62, 4.22, 22.72], [11.63, 1.77, 22.77], [1.79, 5.4, 23.02], [10.23, 11.42, 23.01], [4.2, 6.6, 23.0], [7.77, 0.6, 22.97], [1.51, 3.0, 23.33], [10.49, 8.97, 23.34], [4.52, 9.0, 23.31], [7.46, 2.98, 23.29], [5.96, 6.01, 23.37], [5.97, 0.02, 23.36], [0.02, 6.0, 23.36], [0.05, 11.97, 23.37], [10.5, 2.99, 23.31], [1.5, 8.97, 23.32], [7.5, 8.99, 23.37], [4.51, 3.01, 23.31], [10.2, 6.58, 23.7], [1.79, 0.6, 23.74], [7.74, 5.35, 23.68], [4.19, 11.42, 23.74], [5.63, 1.82, 23.95], [11.61, 4.19, 23.96], [6.34, 7.8, 23.97], [0.36, 10.17, 23.97], [3.38, 3.65, 24.45], [2.65, 8.35, 24.5], [9.33, 2.32, 24.45], [8.7, 9.62, 24.52], [2.98, 6.0, 25.04], [8.99, 11.96, 24.85], [3.0, 0.04, 24.96], [8.96, 5.96, 24.78], [11.43, 0.3, 25.32], [6.59, 11.71, 25.12], [5.38, 5.69, 25.21], [0.57, 6.39, 25.15], [7.2, 3.38, 25.81], [4.74, 9.59, 25.78], [10.83, 8.6, 25.84], [1.24, 2.48, 25.76], [8.39, 7.2, 25.84], [2.28, 10.75, 25.95], [3.67, 1.29, 25.99], [9.49, 4.75, 25.96], [0.06, 4.46, 26.26], [5.89, 1.58, 26.4], [5.98, 7.55, 26.44], [0.1, 10.37, 26.33], [3.06, 3.06, 26.14], [8.97, 8.97, 26.36], [2.98, 9.08, 26.11], [9.0, 2.94, 26.1], [0.06, 7.43, 26.49], [6.12, 10.53, 26.32], [5.98, 4.54, 26.42], [11.91, 1.56, 26.44], [9.43, 10.78, 26.77], [3.73, 7.62, 26.98], [2.24, 4.64, 26.55], [8.37, 1.32, 26.76], [10.66, 2.71, 26.76], [1.34, 8.57, 26.95], [7.22, 9.28, 26.66], [4.72, 3.43, 26.87], [6.69, 5.63, 27.64], [11.48, 6.17, 27.65], [6.52, 11.62, 27.73], [9.07, 6.15, 27.66], [8.37, 11.83, 27.75], [9.27, 8.23, 28.04], [6.19, 2.48, 39.35], [6.19, 5.47, 39.65], [6.2, 5.47, 36.44], [6.19, 2.48, 36.35], [6.21, 2.47, 33.19], [6.19, 5.46, 33.25], [6.17, 5.46, 29.9], [6.3, 2.45, 29.95], [0.2, 2.48, 39.35], [0.2, 5.47, 39.65], [0.2, 5.47, 36.44], [0.2, 2.48, 36.35], [0.24, 2.51, 33.3], [0.21, 5.47, 33.17], [0.17, 5.63, 29.84], [0.3, 2.46, 29.39], [3.2, 11.46, 39.35], [3.2, 2.48, 39.65], [3.2, 2.48, 36.44], [3.2, 11.46, 36.35], [3.21, 11.41, 33.17], [3.21, 2.46, 33.24], [3.29, 2.4, 30.18], [3.15, 11.36, 29.73], [6.19, 8.47, 39.35], [6.19, 11.46, 39.65], [6.2, 11.46, 36.44], [6.19, 8.47, 36.35], [6.15, 8.44, 33.15], [6.18, 11.45, 33.25], [6.09, 11.42, 30.03], [6.06, 8.43, 29.96], [9.19, 11.46, 39.35], [9.19, 2.48, 39.65], [9.19, 2.48, 36.44], [9.19, 11.46, 36.35], [9.16, 11.47, 33.3], [9.22, 2.49, 33.31], [9.28, 2.54, 30.29], [9.2, 11.55, 30.19], [0.2, 8.47, 39.35], [0.2, 11.46, 39.65], [0.2, 11.46, 36.44], [0.2, 8.47, 36.35], [0.21, 8.46, 33.23], [0.2, 11.49, 33.32], [0.26, 11.55, 30.33], [0.22, 8.62, 30.11], [3.2, 5.47, 39.35], [3.2, 8.47, 39.65], [3.2, 8.47, 36.44], [3.2, 5.47, 36.35], [3.2, 5.49, 33.16], [3.18, 8.46, 33.27], [3.09, 8.2, 29.06], [3.16, 5.37, 30.02], [9.19, 5.47, 39.35], [9.19, 8.47, 39.65], [9.19, 8.47, 36.44], [9.19, 5.47, 36.35], [9.19, 5.5, 33.39], [9.17, 8.49, 33.33], [9.15, 8.56, 30.13], [9.18, 5.47, 30.46]], "largest_force_eV_per_A": 0.075}, "notes_on_the_results": {"warnings": ["Y₃Al₅O₁₂'s bare levels, and so the dipole, are those of its partly filled plane, and may be far from a real surface's. So may the line-up, where the crystals hardly bond.", "GdSb has few states at its Fermi level, which its faces, strain or doping can therefore move, and it's calculated without spin–orbit coupling."]}, "run_times": ["structure search with the learned potential PET-MAD and D3 (344 atoms): 1,459 s on 16 vCPUs (AMD EPYC).", "r²SCAN+rVV10 potentials and edges of a bulk crystal in our DFT code (80 atoms): 13 s on 16 vCPUs (AMD EPYC).", "HSE06 band edges of a bulk crystal in our DFT code (80 atoms): 28 s on 60 vCPUs (AMD EPYC).", "r²SCAN+rVV10 relaxation of a slab in our DFT code (344 atoms): 2,849 s on 60 vCPUs (AMD EPYC).", "r²SCAN+rVV10 single point of a slab in our DFT code (344 atoms): 6,489 s on 60 vCPUs (AMD EPYC).", "r²SCAN+rVV10 relaxation of a slab in our DFT code (280 atoms): 363 s on 16 vCPUs (AMD EPYC).", "r²SCAN+rVV10 single point of a slab in our DFT code (280 atoms): 279 s on 60 vCPUs (AMD EPYC).", "r²SCAN+rVV10 relaxation of a slab in our DFT code (64 atoms): 438 s on 16 vCPUs (Intel Xeon).", "r²SCAN+rVV10 single point of a slab in our DFT code (64 atoms): 272 s on 16 vCPUs (AMD EPYC)."]}